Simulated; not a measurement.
{"property": "segregation of a dopant, solute or vacancy to a planar fault", "host": "AlAs", "host_structure": "zinc-blende", "fault": "intrinsic stacking fault on (1 1 1)", "guest": "Ge on a site of As, at a charge of −1", "series": ["Guests on sites of As at the intrinsic stacking fault on (1 1 1) in zinc-blende AlAs"], "definition": "A segregation energy is that of the cell with the guest at a site, less that with it at the reference, 12.7 Å from the fault's middle. A negative one means that the fault binds the guest. The cell has a uniform background of opposite charge, and no free carriers. The record is for this charge alone, which needn't be the stable one. The fault is polar: in r²SCAN an electron's potential energy steps by +0.049 eV across it, as the height rises towards the cation face. So a negative guest lies 0.049 eV higher anywhere above the fault, until free carriers screen the step. Its energies are shifted to count from the crystal on the other side, with the repeated cell's own field taken out. Every method takes r²SCAN's step, so they agree more than they otherwise would.", "method": "r²SCAN, with plane waves and PAW, in a fixed periodic cell of 192 sites, in which the faults lie 26 Å apart and the guest 13.9 Å from its images. The learned potential PET-MAD, which knows no charge, relaxed 20 starts, with the guest or its neighbours pushed off each site. r²SCAN relaxed every atom, from each ideal site, shaken and without symmetry. The plane waves faded out smoothly about a cutoff of 390 eV, with Gaussian smearing of 0.01 eV, and energies are taken to zero width. The k-mesh was 2×2×1, shifted off Γ. The DFT code's search for lower electronic states ran on each final structure, and included magnetic ones. HSE06 and PBEsol repeated the main sites as single points on r²SCAN's structures, at 300 and 300 eV. The structures were scaled by 0.999 for PBEsol, which brings the pure host to that functional's own volume. There is no spin–orbit coupling, and no vibration or temperature. Neighbours are listed out to 3.00 Å, or to 1.22 times the nearest one's distance if that is more.", "known_errors": "No segregation energy has been checked against a measurement. Wider or longer cells moved ten guests' energies by 0.003 eV (3%) on average, and at most by 0.019. A search with about three times the starts, and harder shakes, changed one of 32 cases drawn at random by over 0.01 eV: an interstitial H, by 0.08. None of those guests had a lone pair.", "segregation_energy_on_the_site_nearest_the_fault's_middle_eV": {"r2SCAN": 0.02, "HSE06": 0.018, "PBEsol": 0.019}, "agreement": "The methods agree on the sign. They span 0.002, or 11% of their mean size.", "lowest_site_near_the_fault": {"height_ang": -3.7, "segregation_energy_eV": {"r2SCAN": -0.002, "HSE06": -0.004, "PBEsol": -0.002}}, "sites": [{"height_ang": -0.41, "segregation_energy_eV": {"r2SCAN": 0.02, "HSE06": 0.018, "PBEsol": 0.019}, "r2SCAN": {"without_the_guest": {"stacking": "hexagonal", "neighbours_ang": "3 Al at 2.461, 1 Al at 2.467", "bader_charge_e": -2.11}, "neighbours_ang": "3 Al at 2.415, 1 Al at 2.422", "move_off_the_site_ang": 0.0, "bader_charge_e": -2.38, "gap_on_a_mesh_that_misses_the_band_edges_eV": 1.75}}, {"height_ang": 2.88, "segregation_energy_eV": {"r2SCAN": 0.043, "HSE06": 0.043, "PBEsol": 0.042}, "r2SCAN": {"without_the_guest": {"stacking": "hexagonal", "neighbours_ang": "3 Al at 2.459, 1 Al at 2.467", "bader_charge_e": -2.11}, "neighbours_ang": "3 Al at 2.412, 1 Al at 2.422", "move_off_the_site_ang": 0.0, "bader_charge_e": -2.37, "gap_on_a_mesh_that_misses_the_band_edges_eV": 1.76}}, {"height_ang": -3.7, "segregation_energy_eV": {"r2SCAN": -0.002, "HSE06": -0.004, "PBEsol": -0.002}, "r2SCAN": {"without_the_guest": {"stacking": "cubic", "neighbours_ang": "4 Al at 2.461", "bader_charge_e": -2.11}, "neighbours_ang": "4 Al at 2.414", "move_off_the_site_ang": 0.0, "bader_charge_e": -2.38, "gap_on_a_mesh_that_misses_the_band_edges_eV": 1.8}}, {"height_ang": -10.26, "segregation_energy_eV": {"r2SCAN": -0.001}, "r2SCAN": {"without_the_guest": {"stacking": "cubic", "neighbours_ang": "4 Al at 2.459", "bader_charge_e": -2.11}, "neighbours_ang": "4 Al at 2.413", "move_off_the_site_ang": 0.0, "bader_charge_e": -2.38, "gap_on_a_mesh_that_misses_the_band_edges_eV": 1.88}}, {"height_ang": 12.71, "role": "the reference", "stands_at_eV": 0.049, "r2SCAN": {"without_the_guest": {"stacking": "cubic", "neighbours_ang": "4 Al at 2.459", "bader_charge_e": -2.11}, "neighbours_ang": "4 Al at 2.413", "move_off_the_site_ang": 0.0, "bader_charge_e": -2.38, "gap_on_a_mesh_that_misses_the_band_edges_eV": 1.87}}], "clean_fault_r2SCAN": {"energy_mJ_per_m2": 27.0, "expansion_along_the_normal_ang": 0.024, "volume_for_each_site_ang3": 22.91}, "perfect_crystal_r2SCAN": {"space_group": "F-43m (216)", "unstrained_cell_to_which_the_indices_refer": {"a_ang": 5.679, "b_ang": 5.679, "c_ang": 5.679, "alpha": 90.0, "beta": 90.0, "gamma": 90.0}, "bulk_modulus_at_fixed_shape_and_sites_GPa": 76, "unstrained_gap_eV": 1.81}, "structures_r2SCAN": {"about": "The atoms are those nearest the guest, in Å from it, with z along the fault's normal.", "cell_ang": [[12.047, -6.955, 0.0], [0.0, 13.91, 0.0], [0.0, 0.0, 26.253]], "at_a_height_of_-0.41_ang": ["Ge 0.000 0.000 0.000", "Al 1.970 1.138 0.809", "Al 0.000 -2.276 0.809", "Al -1.971 1.138 0.809", "Al 0.000 0.000 -2.422", "As 2.024 3.481 0.006", "As 4.026 0.012 0.006", "As -2.003 -3.493 0.006", "As 2.002 -3.493 0.006", "As -4.026 0.012 0.006", "As -2.024 3.481 0.006", "As 2.019 1.165 3.296", "As 0.000 -2.331 3.296", "As -2.018 1.165 3.296", "As 2.005 1.158 -3.310", "As 0.000 -2.315 -3.310", "As -2.005 1.158 -3.310", "Al 0.000 0.000 4.083"], "at_the_reference": ["Ge 0.000 0.000 0.000", "Al -1.971 -1.138 0.800", "Al 0.000 2.276 0.800", "Al 1.971 -1.138 0.799", "Al 0.000 0.000 -2.414", "As -2.022 -1.167 3.280", "As 0.000 2.334 3.280", "As 2.005 3.491 0.006", "As 2.022 -1.167 3.280", "As 4.026 -0.009 0.006", "As -2.021 -3.482 0.006", "As 2.021 -3.482 0.006", "As -4.026 -0.010 0.005", "As -2.005 3.491 0.005", "As 2.006 1.158 -3.294", "As 0.000 -2.316 -3.294", "As -2.006 1.158 -3.295"]}, "run_times": ["r²SCAN relaxation of the perfect crystal, in the DFT code (2 atoms): 7 s on 8 vCPUs (AMD EPYC).", "r²SCAN relaxation of a fault, with single points of it and of the perfect crystal, in the DFT code, 2 runs (16 to 28 atoms): 43 to 103 s each on 16 vCPUs (AMD EPYC).", "a search of a guest's sites and forms on the learned potential PET-MAD (192 atoms): 85 s on 16 vCPUs (AMD EPYC).", "r²SCAN runs of the wide cell without a guest, in the DFT code, 2 runs (192 atoms): 46 to 117 s each on 16 vCPUs (AMD EPYC, AMD EPYC 9755).", "r²SCAN relaxation and single point of a guest at one site, in the DFT code, 5 runs (192 atoms): 343 to 1,039 s each on 16 vCPUs (Intel Xeon).", "HSE06 single points on r²SCAN's structures, in the DFT code (192 atoms): 2,988 s on 32 vCPUs (AMD EPYC 9755).", "PBEsol search for the perfect crystal's volume, in the DFT code (2 atoms): 4 s on 8 vCPUs (AMD EPYC).", "PBEsol single points on r²SCAN's structures, in the DFT code, 4 runs (192 atoms): 160 to 256 s each on 16 vCPUs (AMD EPYC 9755, Intel Xeon 6975P-C, Intel Xeon Platinum 8488C)."]}